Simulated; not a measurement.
{"formula": "GaTa2V2Se8", "space_group": "Imm2", "property": "effective masses", "method": {"name": "r²SCAN without spin–orbit coupling or phonons, as the bare bands' conductivity masses, averaged over each edge's carriers at 300 K", "program": "The DFT code and BoltzTraP2 26.3.1", "known_error": "We have no test on magnets or on bands as narrow as its holes', whose masses depend strongly on the functional, and whose real carriers often hop as small polarons."}, "notes": ["A carrier's mass is the harmonic mean over directions.", "The distance to the next band is the least at one k-point, among the states within 0.1 eV of the edge.", "A density-of-states mass is that of one band with both spins which would hold as many carriers.", "Spin–orbit coupling on its heavy atoms can change the masses markedly.", "The moments are held in their order, which a real crystal may have lost at 300 K. Another order, even of nearly the same energy, can halve or double a heavy mass.", "The remaining notes are on the crystal's structure and ground state.", "r²SCAN can choose the wrong magnetic order, or give one to a crystal that really has none."], "caution": "Some of these results are doubtful; see the notes after them.", "structure": {"cell": {"a": 7.38, "b": 7.437, "c": 10.37}, "sites": [["Ga", "2a", 0, 0, 0], ["Ta", "4c", 0.2094, 0, 0.3948], ["V", "4d", 0, 0.223, 0.6062], ["Se", "4c", 0.2593, 0, 0.6272], ["Se", "4c", 0.272, 0, 0.1301], ["Se", "4d", 0, 0.2627, 0.363], ["Se", "4d", 0, 0.2685, 0.8616]], "relaxed_in": "r²SCAN", "starting_structure": "a guess, made by putting other elements into another crystal's structure, and relaxing or resizing it with learned potentials"}, "values": {"electron_mass_mₑ": 1.2, "electron_masses_by_direction_mₑ": {"along b": 0.62, "along a": 1.6, "along c": 5.3}, "electron_density_of_states_mass_mₑ": 0.96, "effective_density_of_conduction_states_at_300_K_per_cm3": 2.4e+19, "distance_to_the_next_conduction_band_of_its_spin_eV": 0.0, "distance_to_the_conduction_bottom_of_the_other_spin_eV": 0.51, "hole_mass_mₑ": 5.5, "hole_masses_by_direction_mₑ": {"along b": 3.5, "along a": 5.1, "along c": 15}, "hole_density_of_states_mass_mₑ": 4.6, "effective_density_of_valence_states_at_300_K_per_cm3": 2.5e+20, "distance_to_the_next_valence_band_of_its_spin_eV": 0.0, "distance_to_the_valence_top_of_the_other_spin_eV": 0.16}, "ground_state": {"method": "r²SCAN", "program": "dft", "energy_above_hull_meV_per_atom": 0, "magnetic_order": "ferrimagnetic", "kind_of_order_is_decided_in_this_method": false}, "notes_on_the_results": {"notes": ["The gap of these bands, 0.16 eV, is well under HSE06's, 0.85, but HSE06 can overstate the gaps of such compounds, so either may be the nearer.", "The real crystal may be a metal, without these band edges.", "The magnetic cell is twice as large as the crystal's primitive cell. That folds the bands, so the next band can be the same one, brought from another wavevector.", "The remaining notes are on the crystal's structure and ground state.", "The magnetic order is undecided, since the runs disagree on how the lowest states rank.", "In its magnetic order, a distortion shifts atoms by up to 0.04 Å, which is averaged out in the structure that is given.", "Calculated moments can open a gap as narrow as this crystal's in one that is really a metal, as r²SCAN's do in TaSe₂, though a real gap may also be wider."]}, "run_times": {"this_property": ["r²SCAN single point with band energies, 6 runs (26 atoms, 72 k-points, spin-polarised): from 34 s (bands at 1 k-point) to 7.8 min (bands at 320 k-points) on 16 vCPUs (AMD EPYC), summing to 25 min.", "BoltzTraP2, band interpolation and Boltzmann transport (26 atoms, 10 bands, 343 irreducible k-points): 3 s on 4 vCPUs (AMD EPYC).", "Together these used 6.8 vCPU-hours."]}}